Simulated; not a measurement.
{"series": "Guests in ε-TaN, between the sites", "what_changes": "the guest", "about": "These values are gathered from the members' own records, and the series may have further members that aren't given here. A pair of members is compared in the methods that have both. The methods disagree on it if two put it in opposite orders, each by more than any stated margin, and it's otherwise too close to tell if one is within that margin. Signs are counted likewise. A percentage is null where the mean size is within the margin. Agreement between methods doesn't show that they're right.", "quantities": [{"quantity": "the solution energy from the guest's element, in eV", "methods_and_checks": ["Calculated in the DFT code at 0 K, at r²SCAN's structures, which began from a learned potential's search. The other methods are single points. These solution energies haven't been checked against measurements."], "members": [{"member": "Li", "note": "Its own record lists a doubt.", "r²SCAN": 4.81, "PBEsol": 4.7, "RPBE": 4.75, "optB86b-vdW": 4.65}, {"member": "Be", "note": "Its own record lists a doubt.", "r²SCAN": 4.89, "PBEsol": 4.78, "RPBE": 4.64, "optB86b-vdW": 4.66}, {"member": "Na", "note": "Its own record lists a doubt.", "r²SCAN": 9.7, "PBEsol": 9.67, "RPBE": 9.69, "optB86b-vdW": 9.4}, {"member": "Mg", "note": "Its own record lists a doubt.", "r²SCAN": 9.91, "PBEsol": 9.59, "RPBE": 9.62, "optB86b-vdW": 9.32}, {"member": "Al", "note": "Its own record lists a doubt.", "r²SCAN": 8.16, "PBEsol": 7.97, "RPBE": 7.76, "optB86b-vdW": 7.8}, {"member": "Si", "note": "In its lowest form the guest has taken a host atom's site, and pushed that atom out. Its own record lists a doubt.", "r²SCAN": 6.65, "PBEsol": 6.39, "RPBE": 6.16, "optB86b-vdW": 6.35}, {"member": "Ti", "note": "Its own record lists a doubt.", "r²SCAN": 8.33, "PBEsol": 8.01, "RPBE": 8.08, "optB86b-vdW": 7.82}, {"member": "V", "note": "Its own record lists a doubt.", "r²SCAN": 7.76, "PBEsol": 7.62, "RPBE": 7.59, "optB86b-vdW": 7.43}, {"member": "Cr", "note": "Its own record lists a doubt.", "r²SCAN": 8.01, "PBEsol": 7.49, "RPBE": 7.34, "optB86b-vdW": 7.37}, {"member": "Mn", "note": "Its own record lists a doubt.", "r²SCAN": 7.35, "PBEsol": 6.81, "RPBE": 6.58, "optB86b-vdW": 6.62}, {"member": "Fe", "note": "Its own record lists a doubt.", "r²SCAN": 6.72, "PBEsol": 5.97, "RPBE": 6.06, "optB86b-vdW": 5.88}, {"member": "Co", "note": "Its own record lists a doubt.", "r²SCAN": 5.7, "PBEsol": 5.37, "RPBE": 5.39, "optB86b-vdW": 5.27}, {"member": "Ni", "note": "Its own record lists a doubt.", "r²SCAN": 5.69, "PBEsol": 5.61, "RPBE": 5.56, "optB86b-vdW": 5.5}, {"member": "Cu", "note": "In its lowest form the guest has taken a host atom's site, and pushed that atom out. Its own record lists a doubt.", "r²SCAN": 7.06, "PBEsol": 6.85, "RPBE": 6.72, "optB86b-vdW": 6.78}, {"member": "Zn", "note": "In its lowest form the guest has taken a host atom's site, and pushed that atom out. Its own record lists a doubt.", "r²SCAN": 7.89, "PBEsol": 7.68, "RPBE": 7.58, "optB86b-vdW": 7.6}, {"member": "Ga", "note": "In its lowest form the guest has taken a host atom's site, and pushed that atom out. Its own record lists a doubt.", "r²SCAN": 7.95, "PBEsol": 7.73, "RPBE": 7.62, "optB86b-vdW": 7.66}, {"member": "Ge", "note": "In its lowest form the guest has taken a host atom's site, and pushed that atom out. Its own record lists a doubt.", "r²SCAN": 7.68, "PBEsol": 7.43, "RPBE": 7.28, "optB86b-vdW": 7.36}, {"member": "Mo", "note": "Its own record lists a doubt.", "r²SCAN": 9.65, "PBEsol": 9.39, "RPBE": 9.0, "optB86b-vdW": 9.19}, {"member": "Ru", "note": "Its own record lists a doubt.", "r²SCAN": 7.82, "PBEsol": 7.9, "RPBE": 7.35, "optB86b-vdW": 7.65}, {"member": "Rh", "note": "In its lowest form the guest has taken a host atom's site, and pushed that atom out. Its own record lists a doubt.", "r²SCAN": 7.17, "PBEsol": 7.1, "RPBE": 6.72, "optB86b-vdW": 6.94}, {"member": "Pd", "note": "In its lowest form the guest has taken a host atom's site, and pushed that atom out. Its own record lists a doubt.", "r²SCAN": 7.85, "PBEsol": 7.57, "RPBE": 7.35, "optB86b-vdW": 7.48}, {"member": "Ag", "note": "In its lowest form the guest has taken a host atom's site, and pushed that atom out. Its own record lists a doubt.", "r²SCAN": 10.4, "PBEsol": 9.87, "RPBE": 9.78, "optB86b-vdW": 9.82}, {"member": "Cd", "note": "In its lowest form the guest has taken a host atom's site, and pushed that atom out. Its own record lists a doubt.", "r²SCAN": 11.75, "PBEsol": 11.22, "RPBE": 11.15, "optB86b-vdW": 11.13}, {"member": "In", "note": "Its own record lists a doubt.", "r²SCAN": 12.03, "PBEsol": 11.6, "RPBE": 11.44, "optB86b-vdW": 11.47}, {"member": "Sn", "note": "Its own record lists a doubt.", "r²SCAN": 11.65, "PBEsol": 11.24, "RPBE": 10.96, "optB86b-vdW": 11.09}, {"member": "Sb", "note": "Its own record lists a doubt.", "r²SCAN": 11.29, "PBEsol": 10.84, "RPBE": 10.58, "optB86b-vdW": 10.73}, {"member": "W", "note": "Its own record lists a doubt.", "r²SCAN": 10.5, "PBEsol": 10.2, "RPBE": 9.81, "optB86b-vdW": 9.97}, {"member": "Re", "note": "Its own record lists a doubt.", "r²SCAN": 9.41, "PBEsol": 9.29, "RPBE": 8.85, "optB86b-vdW": 9.06}, {"member": "Os", "note": "Its own record lists a doubt.", "r²SCAN": 8.75, "PBEsol": 8.86, "RPBE": 8.22, "optB86b-vdW": 8.54}, {"member": "Ir", "note": "Its own record lists a doubt.", "r²SCAN": 7.87, "PBEsol": 7.87, "RPBE": 7.36, "optB86b-vdW": 7.64}, {"member": "Pt", "note": "In its lowest form the guest has taken a host atom's site, and pushed that atom out. Its own record lists a doubt.", "r²SCAN": 7.78, "PBEsol": 7.65, "RPBE": 7.26, "optB86b-vdW": 7.49}, {"member": "Au", "note": "In its lowest form the guest has taken a host atom's site, and pushed that atom out. Its own record lists a doubt.", "r²SCAN": 9.71, "PBEsol": 9.31, "RPBE": 9.05, "optB86b-vdW": 9.19}], "agreement": {"margin": 0.05, "PBEsol against r²SCAN": {"on_each_member's_sign": {"agree": 32, "disagree": 0}, "on_each_pair's_order": {"agree": 464, "disagree": 15, "too_close_to_tell": 17}, "mean_difference": -0.26, "mean_absolute_difference_as_percent_of_the_mean_size": 3.2, "mean_absolute_difference_in_changes_between_members_as_percent_of_their_mean_size": 10.4}, "RPBE against r²SCAN": {"on_each_member's_sign": {"agree": 32, "disagree": 0}, "on_each_pair's_order": {"agree": 465, "disagree": 11, "too_close_to_tell": 20}, "mean_difference": -0.456, "mean_absolute_difference_as_percent_of_the_mean_size": 5.4, "mean_absolute_difference_in_changes_between_members_as_percent_of_their_mean_size": 10.7}, "optB86b-vdW against r²SCAN": {"on_each_member's_sign": {"agree": 32, "disagree": 0}, "on_each_pair's_order": {"agree": 465, "disagree": 11, "too_close_to_tell": 20}, "mean_difference": -0.407, "mean_absolute_difference_as_percent_of_the_mean_size": 4.9, "mean_absolute_difference_in_changes_between_members_as_percent_of_their_mean_size": 9.2}}}, {"quantity": "the migration barrier as an interstitial, along the easiest direction, in eV", "methods_and_checks": ["Calculated in the DFT code at 0 K, at r²SCAN's structures, which began from a learned potential's search. The other methods are single points. Interstitials' barriers in compounds haven't been checked against measurements."], "members": [{"member": "Li", "note": "Its own record lists a doubt.", "r²SCAN": 1.12, "PBEsol": 1.04, "RPBE": 0.96, "optB86b-vdW": 1.0}, {"member": "Be", "note": "Its own record lists a doubt.", "r²SCAN": 1.06, "PBEsol": 0.93, "RPBE": 0.95, "optB86b-vdW": 0.94}, {"member": "Na", "note": "Its own record lists a doubt.", "r²SCAN": 1.48, "PBEsol": 1.6, "RPBE": 1.3, "optB86b-vdW": 1.54}, {"member": "Mg", "note": "Its own record lists a doubt.", "r²SCAN": 0.77, "PBEsol": 0.73, "RPBE": 0.62, "optB86b-vdW": 0.83}, {"member": "Al", "note": "Its own record lists a doubt.", "r²SCAN": 2.0, "PBEsol": 1.76, "RPBE": 1.85, "optB86b-vdW": 1.69}, {"member": "Si", "note": "In its lowest form the guest has taken a host atom's site, and pushed that atom out. Its own record lists a doubt.", "r²SCAN": 3.42, "PBEsol": 3.11, "RPBE": 3.27, "optB86b-vdW": 3.21}, {"member": "Ti", "note": "Its own record lists a doubt.", "r²SCAN": 1.24, "PBEsol": 1.12, "RPBE": 0.98, "optB86b-vdW": 1.2}, {"member": "V", "note": "Its own record lists a doubt.", "r²SCAN": 1.34, "PBEsol": 1.26, "RPBE": 1.08, "optB86b-vdW": 1.25}, {"member": "Cr", "note": "Its own record lists a doubt.", "r²SCAN": 1.27, "PBEsol": 1.13, "RPBE": 1.23, "optB86b-vdW": 1.16}, {"member": "Mn", "note": "Its own record lists a doubt.", "r²SCAN": 1.37, "PBEsol": 1.13, "RPBE": 1.36, "optB86b-vdW": 1.21}, {"member": "Fe", "note": "Its own record lists a doubt.", "r²SCAN": 1.61, "PBEsol": 1.51, "RPBE": 1.38, "optB86b-vdW": 1.58}, {"member": "Co", "note": "Its own record lists a doubt.", "r²SCAN": 1.85, "PBEsol": 1.64, "RPBE": 1.64, "optB86b-vdW": 1.71}, {"member": "Ni", "note": "Its own record lists a doubt.", "r²SCAN": 1.9, "PBEsol": 1.7, "RPBE": 1.7, "optB86b-vdW": 1.8}, {"member": "Cu", "note": "In its lowest form the guest has taken a host atom's site, and pushed that atom out. Its own record lists a doubt.", "r²SCAN": 2.18, "PBEsol": 2.15, "RPBE": 2.22, "optB86b-vdW": 2.2}, {"member": "Zn", "note": "In its lowest form the guest has taken a host atom's site, and pushed that atom out. Its own record lists a doubt.", "r²SCAN": 2.73, "PBEsol": 2.52, "RPBE": 2.57, "optB86b-vdW": 2.59}, {"member": "Ga", "note": "In its lowest form the guest has taken a host atom's site, and pushed that atom out. Its own record lists a doubt.", "r²SCAN": 3.15, "PBEsol": 2.92, "RPBE": 2.96, "optB86b-vdW": 2.99}, {"member": "Ge", "note": "In its lowest form the guest has taken a host atom's site, and pushed that atom out. Its own record lists a doubt.", "r²SCAN": 4.07, "PBEsol": 3.89, "RPBE": 3.66, "optB86b-vdW": 3.83}, {"member": "Mo", "note": "Its own record lists a doubt.", "r²SCAN": 1.96, "PBEsol": 1.96, "RPBE": 1.93, "optB86b-vdW": 1.92}, {"member": "Ru", "note": "Its own record lists a doubt.", "r²SCAN": 2.49, "PBEsol": 2.07, "RPBE": 2.34, "optB86b-vdW": 2.2}, {"member": "Rh", "note": "In its lowest form the guest has taken a host atom's site, and pushed that atom out. Its own record lists a doubt.", "r²SCAN": 2.71, "PBEsol": 2.44, "RPBE": 2.57, "optB86b-vdW": 2.52}, {"member": "Pd", "note": "In its lowest form the guest has taken a host atom's site, and pushed that atom out. Its own record lists a doubt.", "r²SCAN": 3.16, "PBEsol": 2.94, "RPBE": 2.98, "optB86b-vdW": 3.01}, {"member": "Ag", "note": "In its lowest form the guest has taken a host atom's site, and pushed that atom out. Its own record lists a doubt.", "r²SCAN": 2.96, "PBEsol": 2.92, "RPBE": 2.67, "optB86b-vdW": 2.83}, {"member": "Cd", "note": "In its lowest form the guest has taken a host atom's site, and pushed that atom out. Its own record lists a doubt.", "r²SCAN": 2.64, "PBEsol": 2.6, "RPBE": 2.54, "optB86b-vdW": 2.61}, {"member": "In", "note": "Its own record lists a doubt.", "r²SCAN": 2.85, "PBEsol": 2.7, "RPBE": 2.65, "optB86b-vdW": 2.68}, {"member": "Sn", "note": "Its own record lists a doubt.", "r²SCAN": 3.51, "PBEsol": 3.21, "RPBE": 3.28, "optB86b-vdW": 3.17}, {"member": "Sb", "note": "Its own record lists a doubt.", "r²SCAN": 4.12, "PBEsol": 3.86, "RPBE": 3.73, "optB86b-vdW": 3.79}, {"member": "W", "note": "Its own record lists a doubt.", "r²SCAN": 2.19, "PBEsol": 2.13, "RPBE": 2.12, "optB86b-vdW": 2.11}, {"member": "Re", "note": "Its own record lists a doubt.", "r²SCAN": 2.48, "PBEsol": 2.24, "RPBE": 2.31, "optB86b-vdW": 2.34}, {"member": "Os", "note": "Its own record lists a doubt.", "r²SCAN": 2.89, "PBEsol": 2.41, "RPBE": 2.72, "optB86b-vdW": 2.57}, {"member": "Ir", "note": "Its own record lists a doubt.", "r²SCAN": 3.12, "PBEsol": 2.82, "RPBE": 2.95, "optB86b-vdW": 2.87}, {"member": "Pt", "note": "In its lowest form the guest has taken a host atom's site, and pushed that atom out. Its own record lists a doubt.", "r²SCAN": 3.23, "PBEsol": 3.07, "RPBE": 2.99, "optB86b-vdW": 3.07}, {"member": "Au", "note": "In its lowest form the guest has taken a host atom's site, and pushed that atom out. Its own record lists a doubt.", "r²SCAN": 3.35, "PBEsol": 3.23, "RPBE": 3.12, "optB86b-vdW": 3.18}], "agreement": {"margin": 0.05, "PBEsol against r²SCAN": {"on_each_member's_sign": {"agree": 32, "disagree": 0}, "on_each_pair's_order": {"agree": 467, "disagree": 9, "too_close_to_tell": 20}, "mean_difference": -0.171, "mean_absolute_difference_as_percent_of_the_mean_size": 7.5, "mean_absolute_difference_in_changes_between_members_as_percent_of_their_mean_size": 13.2}, "RPBE against r²SCAN": {"on_each_member's_sign": {"agree": 32, "disagree": 0}, "on_each_pair's_order": {"agree": 470, "disagree": 2, "too_close_to_tell": 24}, "mean_difference": -0.175, "mean_absolute_difference_as_percent_of_the_mean_size": 7.4, "mean_absolute_difference_in_changes_between_members_as_percent_of_their_mean_size": 9.9}, "optB86b-vdW against r²SCAN": {"on_each_member's_sign": {"agree": 32, "disagree": 0}, "on_each_pair's_order": {"agree": 468, "disagree": 2, "too_close_to_tell": 26}, "mean_difference": -0.144, "mean_absolute_difference_as_percent_of_the_mean_size": 6.4, "mean_absolute_difference_in_changes_between_members_as_percent_of_their_mean_size": 11.5}}}]}